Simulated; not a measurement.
{"property": "nucleation of a metal on a surface: a small cluster, flat against heaped", "metal": "Ru", "atoms": 5, "substrate": "bare AlN(10-10)", "series": ["Ru clusters on bare AlN(10-10), by the number of atoms", "Clusters of 5 atoms on bare AlN(10-10), by the metal", "Clusters of 5 Ru atoms, by the substrate"], "slab": "The slab was cut from the bulk crystal, with 4 bilayers and a bare, relaxed back. The lowest 2 are held. Its cell has 96 atoms.", "method": "Plane-wave PAW DFT, with a dipole correction, a 2×2 k-mesh and 0.03 eV of Gaussian smearing, from which the energies are extrapolated to none. r²SCAN+rVV10 (cutoff 510 eV) chose the structures. PBEsol (510 eV) and rev-vdW-DF2 (510 eV) relaxed those again wherever they give a value, with no wider search. All are on r²SCAN+rVV10's lattice. In the DFT code each final energy had a search for lower electronic states with collinear spins, which doesn't try every magnetic order. There is no spin–orbit, zero-point or thermal term, and no vibrations were calculated. The free atom is in each method's lowest state, which needn't be the real atom's.", "search": "The learned potentials PET-MAD-S v1.6.0 and PET-OMat-S v1.0.0 (with D3) and a third one relaxed 470 random, grown and altered starts, and any that split or came within 4.3 Å of its periodic image was dropped. r²SCAN+rVV10 at 450 eV on a 1×1 k-mesh shifted off Γ began to relax 22 of their low structures, and went on with 7, of which 2 had the full settings. A potential also chose some of the relaxations' steps, but every structure here ends on DFT's own forces (at most 0.06 eV/Å, or 0.08 in the other relaxed methods).", "definitions": "A cluster is heaped if an atom sits on top of others, or stands over 1.2 Å above one and clearly further from the slab, so an upright one counts. Any other is called flat, and can be tilted, puckered or even three-dimensional. Either may be a saddle. One under which a bond of the slab has parted counts apart, as reacted. Reactions, alloying and defects weren't searched for. But for their difference, the energies are of the lower of flat and heaped, and a positive binding is a gain.", "known_errors": "This method missed our own marks against measurements. In r²SCAN+rVV10, dimers' binding on metals had a median error of 47% (0.09 eV; always guessing the measured median gives 34%), too strong in 6 of 14, with the right sign in 10 of 11 changes over 0.1 eV. Lone atoms' binding, nearly all on metals, had a median error of 26% (0.53 eV; always guessing the measured median gives 15%), too strong in 21 of 26, with the right sign in 48 of 62 changes over 0.1 eV. Whether the flat cluster of six is the lower gave the observed wetting in 50 of 59 pairs, and wrongly said 'wets' in 9 and 'does not wet' in 0, while guessing that metals alone are wetted gets 50. No nitride, silica or passivated face was among these. A search of twice the effort from another seed, on 25 random pairs of this sort, ended over 0.1 eV lower for 8 of 129 structures and as much higher for 1 (by at most 1.2 eV, or 11% of that one's binding against free atoms). It found 6 forms that the first hadn't, and missed 3. With a denser mesh (and a metal one layer thicker) or a wider sheet, the binding per atom of 12 clusters of four against free atoms moved by at most 0.09 eV (2%). Heaped less flat moved by at most 0.11 eV (10% of its mean size), but for one case whose new search missed the lowest heap, by 2.0 eV.", "doubts": ["Some of these results are doubtful; see the notes after them."], "energies_eV": {"heaped less flat, for the whole cluster (positive if flat is lower)": {"r²SCAN+rVV10": 0.22, "PBEsol": 0.37, "rev-vdW-DF2": 0.57}, "binding per atom, against lone adatoms": {"r²SCAN+rVV10": 1.51, "PBEsol": 1.54, "rev-vdW-DF2": 1.53}, "binding of the last atom, against a lone adatom": {"r²SCAN+rVV10": 2.16, "PBEsol": 2.42, "rev-vdW-DF2": 2.35}, "energy per atom over the bulk metal": {"r²SCAN+rVV10": 2.13, "PBEsol": 2.23, "rev-vdW-DF2": 2.06}, "binding per atom, against free atoms": {"r²SCAN+rVV10": 4.54, "PBEsol": 5.53, "rev-vdW-DF2": 5.09}, "binding against two clusters, of 3 and 2 atoms": {"r²SCAN+rVV10": 2.2, "PBEsol": 3.25, "rev-vdW-DF2": 3.06}}, "agreement_on_the_sign": {"heaped less flat, for the whole cluster (positive if flat is lower)": "all 3 methods agree", "binding per atom, against lone adatoms": "all 3 methods agree"}, "structures_in_r²SCAN+rVV10": {"surface_cell_ang": [[10.56, 0.0], [-4.69, 8.77]], "flat": {"shape": "three-dimensional", "raised_atoms": 0, "distances_between_neighbours_ang": [2.26, 2.26, 2.28, 2.33, 2.37, 2.37, 3.23, 3.23], "each_atom's_nearest_in_the_slab_ang": ["N 1.91", "Al 2.59", "N 1.91", "Al 2.59", "Al 2.76, Al 2.76"], "heights_over_the_clean_slab's_highest_atom_but_H_ang": [1.73, 2.5, 1.73, 2.5, 2.36], "largest_move_of_a_slab_atom_but_H_ang": 0.33, "bader_charge_e": -0.83, "atoms'_Hirshfeld_moments_muB": [0.0, 0.7, 0.0, 0.7, 1.0], "moment_of_the_cell_muB": 2.0, "highest_filled_and_lowest_empty_level_on_the_mesh_from_the_vacuum_eV": [-4.49, -3.64], "binding_within_the_cluster_lifted_off_and_frozen_eV": 13.54, "binding_of_that_frozen_cluster_to_the_slab_eV": 9.14, "distance_to_its_periodic_image_ang": 6.0, "atoms_from_its_middle_ang": ["Ru 1.24 0.15 -0.43", "Ru 0.22 2.01 0.33", "Ru -0.81 -0.95 -0.43", "Ru -1.79 0.93 0.33", "Ru 1.14 -2.14 0.20"], "nearest_slab_atoms_ang": ["N 1.72 0.08 -2.28", "N -1.02 -1.38 -2.28", "Al 0.16 2.89 -2.11", "Al -2.49 1.47 -2.11", "Al 2.54 -1.65 -2.13", "Al -0.04 -3.03 -2.13", "Al 0.03 -0.05 -3.12", "Al 2.83 1.42 -2.99", "Al -2.76 -1.57 -2.99", "N 1.51 -2.83 -3.10"]}, "heaped": {"shape": "three-dimensional", "raised_atoms": 1, "distances_between_neighbours_ang": [2.24, 2.4, 2.4, 2.42, 2.57, 2.57, 2.59, 2.59], "each_atom's_nearest_in_the_slab_ang": ["N 2.27, Al 2.41", "N 2.23, Al 2.53", "N 2.27, Al 2.41", "N 2.23, Al 2.53", "Al 4.15"], "heights_over_the_clean_slab's_highest_atom_but_H_ang": [2.12, 1.79, 2.12, 1.79, 3.75], "largest_move_of_a_slab_atom_but_H_ang": 0.21, "bader_charge_e": -0.48, "atoms'_Hirshfeld_moments_muB": [1.5, -1.2, 1.5, -1.2, 1.3], "moment_of_the_cell_muB": 2.0, "highest_filled_and_lowest_empty_level_on_the_mesh_from_the_vacuum_eV": [-4.01, -3.4], "binding_within_the_cluster_lifted_off_and_frozen_eV": 13.95, "binding_of_that_frozen_cluster_to_the_slab_eV": 8.51, "distance_to_its_periodic_image_ang": 7.4, "atoms_from_its_middle_ang": ["Ru -1.67 0.55 -0.20", "Ru 1.58 -0.59 -0.52", "Ru 0.47 1.69 -0.20", "Ru -0.39 -1.65 -0.52", "Ru 0.00 -0.01 1.44"], "nearest_slab_atoms_ang": ["N -0.13 -3.07 -2.22", "N 2.62 -1.60 -2.22", "N 0.31 2.71 -2.22", "N -2.42 1.25 -2.22", "Al 1.16 1.03 -2.41", "Al -1.50 -0.39 -2.41", "Al 0.96 -1.79 -3.11", "N 0.09 -0.16 -3.35", "Al -1.79 -3.31 -3.09", "Al 3.75 -0.35 -3.09"]}}, "lone_adatom": {"binding_against_the_free_atom_eV": {"r²SCAN+rVV10": 3.03, "PBEsol": 4.0, "rev-vdW-DF2": 3.57}, "in_r²SCAN+rVV10": {"each_atom's_nearest_in_the_slab_ang": ["N 2.19, N 2.20"], "heights_over_the_clean_slab's_highest_atom_but_H_ang": [1.55], "largest_move_of_a_slab_atom_but_H_ang": 0.22, "bader_charge_e": -0.2, "atoms'_Hirshfeld_moments_muB": [2.1], "moment_of_the_cell_muB": 2.0, "highest_filled_and_lowest_empty_level_on_the_mesh_from_the_vacuum_eV": [-4.26, -3.18]}}, "free_atom's_unpaired_electrons": {"r²SCAN+rVV10": 4.0, "PBEsol": 4.0, "rev-vdW-DF2": 4.0, "HSE06+D3(BJ)": 4.0}, "bulk_metal_cohesive_energy_eV": {"r²SCAN+rVV10": 6.67, "PBEsol": 7.77, "rev-vdW-DF2": 7.16}, "clean_slab_in_r²SCAN+rVV10": {"band_edges_from_the_vacuum_on_a_2x2_mesh_through_Gamma_eV": [-5.83, -2.68]}, "other_runs": "Those of the lone adatom, the clean slab and the other references are in this pair's record of two atoms, and each smaller cluster's in its own.", "notes_on_the_results": {"doubts": ["With 4 and 5 Ru a learned potential gave a lower structure that came too near its periodic image, such as an endless chain, so a larger cell may hold a lower and longer shape.", "The program questioned the state or energy of the heaped cluster of 4 in HSE06+D3(BJ) (dispersion_reference_change)."]}, "run_times": ["relaxations with a learned potential, and not DFT, 5 runs (101 atoms): 1 to 18 s each on one shared H100.", "search for a cluster's structures on the learned potential PET-MAD-S v1.6.0 (101 atoms): 807 s on 8 vCPUs (AMD EPYC).", "search for a cluster's structures on the learned potential PET-OMat-S v1.0.0 (101 atoms): 512 s on 8 vCPUs (AMD EPYC).", "r²SCAN+rVV10 points of a first look at a cluster, in the DFT code, 9 runs (101 atoms): 174 to 313 s each on 8 vCPUs (AMD EPYC).", "r²SCAN+rVV10 points of a first look at a cluster (first steps chosen on PET-MAD-S v1.6.0, corrected to them), in the DFT code, 6 runs (101 atoms): 218 to 297 s each on 8 vCPUs (AMD EPYC).", "r²SCAN+rVV10 points of a first look at a cluster (first steps chosen on PET-OMat-S v1.0.0, corrected to them), in the DFT code, 7 runs (101 atoms): 197 to 399 s each on 8 vCPUs (AMD EPYC).", "r²SCAN+rVV10 points that relax a cluster, in the DFT code, 2 runs (101 atoms): 68 to 231 s each on 8 vCPUs (AMD EPYC).", "r²SCAN+rVV10 points that relax a cluster (first steps chosen on PET-OMat-S v1.0.0, corrected to them), in the DFT code (101 atoms): 128 s on 8 vCPUs (AMD EPYC).", "r²SCAN+rVV10 points that relax a cluster (first steps chosen on PET-MAD-S v1.6.0, corrected to them), in the DFT code, 4 runs (101 atoms): 111 to 431 s each on 8 vCPUs (AMD EPYC).", "r²SCAN+rVV10 points that relax a cluster, with the search for lower states, in the DFT code, 2 runs (101 atoms): 374 to 726 s each on 16 vCPUs (AMD EPYC).", "PBEsol points that relax a cluster, with the search for lower states, in the DFT code, 2 runs (101 atoms): 184 to 237 s each on 16 vCPUs (AMD EPYC).", "rev-vdW-DF2 points that relax a cluster, with the search for lower states, in the DFT code, 2 runs (101 atoms): 236 to 241 s each on 16 vCPUs (AMD EPYC).", "r²SCAN+rVV10 single points of a cluster lifted off its slab, with the search for lower states, in the DFT code, 2 runs (5 atoms): 383 to 564 s each on 8 vCPUs (AMD EPYC)."]}